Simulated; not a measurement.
{"material": "P4₂/mnm SnO₂(100) on Pmn2₁ Cu₂MgSiS₄(110)", "family": "junctions of semiconductors and insulators", "design": {"substrate": "Cu2MgSiS4", "film": "SnO2", "fit": 1}, "method": "One abrupt interface between two stoichiometric slabs in vacuum, at 0 K, with the film strained to the substrate. Each crystal was relaxed beforehand in r²SCAN+rVV10 in VASP. The learned potential PET-MAD ranked its faces and endings, and with D3 chose the arrangement, and but for a ferromagnet set the film's thinning and inner displacements and each slab's far face, which DFT holds as they are. r²SCAN+rVV10 in our DFT code (PAW, 480 eV, dipole correction) relaxed up to 6 Å on each side of the interface, and the same atoms of each slab alone, for up to three pairs of endings. The values are those of the pair with the highest work of separation less what its two cuts cost in the potential. Band edges are those of the unstrained bulk crystals in HSE06, plus any spin–orbit shift from r²SCAN in VASP, lined up by the atoms' potentials in each slab's middle, and followed to the interface along any field there.", "check_against_measurements": {"summary": "The valence offsets were compared with published measurements on 103 pairs, whatever face was measured, and the conduction offsets on 40, many of them derived from measured gaps. They were 0.91 and 0.93 eV off (root mean square). Half of the valence offsets were within 0.38 eV, but 19 missed by over 1 eV, and the worst by 3.9 eV. Sorted afterwards, those with a face that is said to be made neutral by a partly filled plane, or with a warning of a field, did no better than predicting no change, and those with a gap of over 6 eV were about 1.2 eV off. The work and the dipole are unchecked. About a fifth of the library was added after this comparison: most of its magnets, ordered alloys and semimetals, every crystal of over 24 atoms, and those with Pr, Nd or a noble gas.", "properties": {"valence offset": {"bar": "missed, with a mean error in a change of 0.92 eV, against a bar of 0.35 and 1.76 for predicting no change", "least_change_taken_as_resolved": "0.95 eV"}, "conduction offset": {"bar": "missed, with a mean error in a change of 0.70 eV, against a bar of 0.35 and 1.42 for predicting no change", "least_change_taken_as_resolved": "0.95 eV"}}}, "warnings": ["Nothing tests whether the two crystals would react, or whether this interface could be grown. Other faces, endings or oxygen contents can give very different values."], "caution": "Some of these results are doubtful; see the notes after them.", "substrate": {"formula": "Cu2MgSiS4", "space_group": "Pmn2_1", "lattice_lengths_A": [7.507, 6.385, 6.154], "face": "(110)", "cells_in_the_ending": 1, "outer_planes_before_relaxing": "MgS, CuS at 0.4 Å, CuS at 1.2 Å, SiS at 1.7 Å", "hse06_gap_eV": 3.11, "spin_orbit_coupling_included": true, "bare_ionisation_energy_eV": 5.82, "bare_electron_affinity_eV": 2.71}, "film": {"formula": "SnO2", "space_group": "P4_2/mnm", "lattice_lengths_A": [4.752, 4.752, 3.205], "face": "(100)", "cells_in_the_ending": 1, "outer_planes_before_relaxing": "O, Sn at 0.9 Å, O at 1.8 Å, O at 2.4 Å", "hse06_gap_eV": 2.85, "spin_orbit_coupling_included": true, "bare_ionisation_energy_eV": 9.57, "bare_electron_affinity_eV": 6.72}, "fit": "4 cells of SnO₂(100) on 1 of Cu₂MgSiS₄(110), with [001] along [001], in 60.6 Å² and 160 atoms; the film is strained by +3.7% and −4.0% in the plane and −0.3% along its normal", "values": {"valence_offset_eV": -2.91, "conduction_offset_eV": -3.16, "work_of_separation_J_per_m2": 0.44, "shortest_distance_across_A": 2.02, "interface_dipole_eV": 0.84, "alignment": "a broken gap (type III), with the lower conduction edge in SnO₂ and the higher valence edge in Cu₂MgSiS₄"}, "standard_errors": {"valence_offset_eV": 0.2, "conduction_offset_eV": 0.2}, "definitions": {"valence_offset_eV": "The film's valence edge less the substrate's.", "conduction_offset_eV": "The film's conduction edge less the substrate's.", "work_of_separation_J_per_m2": "The energy to part the interface into two relaxed slabs, with the film still strained.", "shortest_distance_across_A": "The shortest distance between an atom of the substrate and one of the film.", "interface_dipole_eV": "How far joining raises the film's levels against the substrate's, from where a common vacuum level puts them.", "standard_errors": "Rough allowances for tied endings, a field in a slab or charge in r²SCAN's bands. They aren't statistical, and leave out the method's own error."}, "search": ["the learned potential PET-MAD, with D3's dispersion, relaxed 32 placings, and has a work of separation of 0.60 J/m² for this one", "Cu₂MgSiS₄ ends, before relaxing and in one cell of its face, in MgS, CuS at 0.4 Å, CuS at 1.2 Å, SiS at 1.7 Å", "SnO₂ ends, before relaxing and in one cell of its face, in O, Sn at 0.9 Å, O at 1.8 Å, O at 2.4 Å"], "other_endings": [], "bonding": "shortest distance across 2.02 Å (O–Mg, the film's atom first); contacts within 1.17 times their covalent radii and 0.7 Å of both atoms' shortest: O–Mg 3.3 per nm² at 2.02–2.16 Å", "structure": {"cell_A": [[6.154, 0.0, 0.0], [0.0, 9.855, 0.0], [0.0, 0.0, 53.76]], "symbols": "Mg S Cu S Cu S Si S S Si S Cu S Cu S Mg Mg S Cu S Cu S Si S S Si S Cu S Cu S Mg Mg S Cu S Cu S Si S S Si S Cu S Cu S Mg Mg S Cu S Cu S Si S S Si S Cu S Cu S Mg O Sn O O Sn O O Sn O O Sn O O Sn O O Sn O O Sn O O Sn O O Sn O O Sn O O Sn O O Sn O O Sn O O Sn O O Sn O O Sn O O Sn O O Sn O O Sn O O Sn O O Sn O O Sn O O Sn O O Sn O O Sn O O Sn O O Sn O O Sn O O Sn O O Sn O O Sn O O Sn O", "substrate_atoms": 64, "positions_from_the_learned_potential_A": [[5.86, 2.69, 8.06], [3.65, 2.24, 7.29], [2.94, 4.13, 8.23], [0.83, 4.79, 7.81], [5.84, 8.84, 9.09], [3.76, 8.83, 8.42], [3.1, 0.91, 8.87], [0.94, 0.84, 8.94], [4.08, 5.45, 9.62], [0.08, 5.38, 9.7], [0.88, 7.3, 10.12], [3.18, 7.52, 10.16], [3.84, 1.63, 10.79], [6.13, 1.81, 10.81], [0.67, 3.97, 11.24], [3.13, 3.94, 11.3], [0.04, 8.14, 12.25], [3.76, 8.08, 12.29], [3.07, 0.38, 12.59], [0.8, 0.58, 12.63], [6.15, 4.71, 13.3], [3.88, 4.77, 13.49], [3.12, 6.75, 13.83], [0.99, 6.68, 13.91], [4.06, 1.3, 14.44], [0.05, 1.23, 14.52], [0.8, 3.2, 14.86], [3.07, 3.27, 15.05], [3.88, 7.39, 15.72], [6.15, 7.59, 15.76], [0.69, 9.76, 16.08], [3.14, 9.7, 16.15], [0.06, 3.99, 17.06], [3.76, 3.93, 17.14], [3.07, 6.1, 17.46], [0.8, 6.3, 17.49], [6.15, 0.57, 18.16], [3.88, 0.64, 18.36], [3.12, 2.61, 18.69], [0.99, 2.54, 18.77], [4.06, 7.01, 19.3], [0.05, 6.94, 19.39], [0.8, 8.92, 19.72], [3.07, 8.98, 19.91], [3.88, 3.26, 20.58], [6.15, 3.46, 20.62], [0.7, 5.6, 20.92], [3.15, 5.56, 21.03], [0.1, 9.7, 21.97], [3.78, 9.62, 22.02], [3.11, 1.95, 22.37], [0.83, 2.16, 22.25], [0.12, 6.03, 23.11], [3.98, 6.32, 23.19], [3.17, 8.28, 23.62], [1.03, 8.08, 23.56], [4.11, 2.75, 24.26], [0.13, 2.77, 24.21], [0.8, 4.68, 24.79], [2.91, 4.63, 24.19], [3.9, 8.81, 25.53], [5.95, 9.32, 24.94], [0.89, 1.29, 25.47], [3.46, 1.31, 26.18], [0.59, 4.13, 46.47], [2.13, 4.7, 45.38], [0.59, 5.8, 44.48], [2.13, 3.25, 43.94], [0.59, 2.3, 43.0], [2.13, 6.3, 42.03], [0.59, 3.85, 41.61], [2.13, 4.76, 40.63], [0.59, 5.65, 39.64], [2.13, 3.19, 39.26], [0.59, 2.29, 38.26], [2.13, 6.33, 37.27], [0.59, 3.86, 36.89], [2.13, 4.76, 35.9], [0.59, 5.65, 34.9], [2.13, 3.19, 34.52], [0.59, 2.29, 33.53], [2.14, 6.32, 32.54], [0.59, 3.86, 32.14], [2.11, 4.8, 31.18], [0.59, 5.77, 30.24], [2.01, 3.39, 29.65], [0.57, 2.18, 28.64], [2.13, 6.56, 27.66], [0.59, 9.06, 46.47], [2.13, 9.63, 45.38], [0.59, 0.87, 44.48], [2.13, 8.18, 43.94], [0.59, 7.23, 43.0], [2.13, 1.37, 42.03], [0.59, 8.77, 41.61], [2.13, 9.68, 40.63], [0.59, 0.72, 39.64], [2.13, 8.12, 39.26], [0.59, 7.22, 38.26], [2.13, 1.4, 37.27], [0.59, 8.79, 36.89], [2.13, 9.68, 35.9], [0.59, 0.72, 34.9], [2.13, 8.12, 34.52], [0.59, 7.22, 33.53], [2.12, 1.39, 32.51], [0.6, 8.74, 32.09], [2.13, 9.68, 31.15], [0.59, 0.77, 30.11], [2.15, 8.28, 29.62], [0.6, 7.16, 28.76], [2.32, 1.71, 27.78], [3.67, 4.13, 46.47], [5.21, 4.7, 45.38], [3.67, 5.8, 44.48], [5.21, 3.25, 43.94], [3.67, 2.3, 43.0], [5.21, 6.3, 42.03], [3.67, 3.85, 41.61], [5.21, 4.76, 40.63], [3.67, 5.65, 39.64], [5.21, 3.19, 39.26], [3.67, 2.29, 38.26], [5.21, 6.33, 37.27], [3.67, 3.86, 36.89], [5.21, 4.76, 35.9], [3.67, 5.65, 34.9], [5.21, 3.19, 34.52], [3.67, 2.29, 33.53], [5.2, 6.33, 32.54], [3.67, 3.77, 32.02], [5.22, 4.8, 31.19], [3.67, 5.67, 30.17], [5.33, 3.37, 29.67], [3.67, 2.42, 29.09], [5.22, 6.54, 27.68], [3.67, 9.06, 46.47], [5.21, 9.63, 45.38], [3.67, 0.87, 44.48], [5.21, 8.18, 43.94], [3.67, 7.23, 43.0], [5.21, 1.37, 42.03], [3.67, 8.77, 41.61], [5.21, 9.68, 40.63], [3.67, 0.72, 39.64], [5.21, 8.12, 39.26], [3.67, 7.22, 38.26], [5.21, 1.4, 37.27], [3.67, 8.79, 36.89], [5.21, 9.68, 35.9], [3.67, 0.72, 34.9], [5.21, 8.12, 34.52], [3.67, 7.22, 33.53], [5.22, 1.39, 32.51], [3.67, 8.74, 32.09], [5.22, 9.67, 31.16], [3.68, 0.79, 30.23], [5.2, 8.28, 29.62], [3.67, 7.15, 28.74], [4.99, 1.79, 27.67]], "relaxed_positions_A": [[5.86, 2.69, 8.06], [3.65, 2.24, 7.29], [2.94, 4.13, 8.23], [0.83, 4.79, 7.81], [5.84, 8.84, 9.09], [3.76, 8.83, 8.42], [3.1, 0.91, 8.87], [0.94, 0.84, 8.94], [4.08, 5.45, 9.62], [0.08, 5.38, 9.7], [0.88, 7.3, 10.12], [3.18, 7.52, 10.16], [3.84, 1.63, 10.79], [6.13, 1.81, 10.81], [0.67, 3.97, 11.24], [3.13, 3.94, 11.3], [0.04, 8.14, 12.25], [3.76, 8.08, 12.29], [3.07, 0.38, 12.59], [0.8, 0.58, 12.63], [6.15, 4.71, 13.3], [3.88, 4.77, 13.49], [3.12, 6.75, 13.83], [0.99, 6.68, 13.91], [4.06, 1.3, 14.44], [0.05, 1.23, 14.52], [0.8, 3.2, 14.86], [3.07, 3.27, 15.05], [3.88, 7.39, 15.72], [6.15, 7.59, 15.76], [0.69, 9.76, 16.08], [3.14, 9.7, 16.15], [0.06, 3.99, 17.06], [3.76, 3.93, 17.14], [3.07, 6.1, 17.46], [0.8, 6.3, 17.49], [6.15, 0.57, 18.16], [3.88, 0.64, 18.36], [3.12, 2.61, 18.69], [0.99, 2.54, 18.77], [4.06, 7.01, 19.3], [0.05, 6.94, 19.39], [0.8, 8.92, 19.72], [3.07, 8.98, 19.91], [3.88, 3.26, 20.58], [6.15, 3.46, 20.62], [0.69, 5.61, 20.93], [3.15, 5.56, 21.03], [0.09, 9.67, 21.96], [3.77, 9.61, 22.05], [3.09, 1.97, 22.36], [0.81, 2.15, 22.27], [0.09, 6.06, 23.11], [3.96, 6.31, 23.22], [3.17, 8.28, 23.64], [1.03, 8.1, 23.61], [4.09, 2.75, 24.28], [0.11, 2.78, 24.21], [0.78, 4.69, 24.78], [2.91, 4.63, 24.23], [3.89, 8.81, 25.57], [5.97, 9.3, 25.02], [0.88, 1.32, 25.51], [3.45, 1.3, 26.17], [0.59, 4.15, 46.43], [2.13, 4.72, 45.34], [0.59, 5.81, 44.45], [2.13, 3.27, 43.9], [0.59, 2.31, 42.96], [2.13, 6.31, 42.0], [0.59, 3.86, 41.57], [2.13, 4.77, 40.6], [0.59, 5.66, 39.6], [2.13, 3.2, 39.22], [0.59, 2.31, 38.23], [2.13, 6.34, 37.23], [0.59, 3.87, 36.85], [2.13, 4.77, 35.86], [0.59, 5.66, 34.87], [2.13, 3.2, 34.49], [0.59, 2.31, 33.49], [2.13, 6.31, 32.53], [0.59, 3.87, 32.11], [2.11, 4.8, 31.13], [0.59, 5.8, 30.23], [2.01, 3.42, 29.59], [0.56, 2.18, 28.56], [2.12, 6.55, 27.64], [0.59, 9.07, 46.43], [2.13, 9.64, 45.34], [0.59, 0.89, 44.45], [2.13, 8.19, 43.9], [0.59, 7.24, 42.96], [2.13, 1.38, 42.0], [0.59, 8.79, 41.57], [2.13, 9.7, 40.6], [0.59, 0.74, 39.6], [2.13, 8.13, 39.22], [0.59, 7.23, 38.23], [2.13, 1.41, 37.23], [0.59, 8.8, 36.85], [2.13, 9.7, 35.86], [0.59, 0.74, 34.87], [2.13, 8.13, 34.49], [0.59, 7.23, 33.49], [2.12, 1.38, 32.51], [0.59, 8.75, 32.06], [2.12, 9.69, 31.1], [0.57, 0.81, 30.1], [2.14, 8.31, 29.57], [0.59, 7.17, 28.73], [2.32, 1.58, 27.82], [3.67, 4.15, 46.43], [5.2, 4.72, 45.34], [3.67, 5.81, 44.45], [5.2, 3.27, 43.9], [3.66, 2.31, 42.96], [5.2, 6.31, 42.0], [3.67, 3.86, 41.57], [5.2, 4.77, 40.6], [3.67, 5.66, 39.6], [5.2, 3.2, 39.22], [3.67, 2.31, 38.23], [5.2, 6.34, 37.23], [3.67, 3.87, 36.85], [5.2, 4.77, 35.86], [3.67, 5.66, 34.87], [5.2, 3.2, 34.49], [3.67, 2.31, 33.49], [5.2, 6.32, 32.53], [3.66, 3.79, 32.0], [5.22, 4.81, 31.14], [3.67, 5.72, 30.16], [5.31, 3.39, 29.63], [3.66, 2.41, 29.06], [5.22, 6.51, 27.66], [3.67, 9.07, 46.43], [5.2, 9.64, 45.34], [3.67, 0.89, 44.45], [5.2, 8.19, 43.9], [3.66, 7.24, 42.96], [5.2, 1.38, 42.0], [3.67, 8.79, 41.57], [5.2, 9.7, 40.6], [3.67, 0.74, 39.6], [5.2, 8.13, 39.22], [3.67, 7.23, 38.23], [5.2, 1.41, 37.23], [3.67, 8.8, 36.85], [5.2, 9.7, 35.86], [3.67, 0.74, 34.87], [5.2, 8.13, 34.49], [3.67, 7.23, 33.49], [5.21, 1.38, 32.51], [3.66, 8.74, 32.06], [5.21, 9.68, 31.12], [3.67, 0.83, 30.27], [5.2, 8.32, 29.56], [3.67, 7.17, 28.68], [4.95, 1.74, 27.66]], "largest_force_eV_per_A": 0.037}, "notes_on_the_results": {"warnings": ["The slab of SnO₂ carries a field, by which its levels are put 0.14 eV lower at the interface than in its middle. The values are less sure for that.", "In r²SCAN's narrower gaps the two crystals' bands overlap, so charge that passes between them may make the offsets too small."]}, "run_times": ["structure search with the learned potential PET-MAD and D3 (160 atoms): 416 s on 16 vCPUs (AMD EPYC).", "r²SCAN+rVV10 potentials and edges of a bulk crystal in our DFT code, 2 runs (6 to 16 atoms): 6 to 19 s each on 16 vCPUs (Intel Xeon).", "HSE06 band edges of a bulk crystal in our DFT code, 2 runs (6 to 16 atoms): 5 to 22 s each on 16 vCPUs (AMD EPYC, Intel Xeon).", "r²SCAN+rVV10 relaxation of a slab in our DFT code, 3 runs (64 to 160 atoms): 59 to 429 s each on 16 vCPUs (AMD EPYC).", "r²SCAN+rVV10 single point of a slab in our DFT code, 3 runs (64 to 160 atoms): 21 to 159 s each on 16 vCPUs (AMD EPYC, Intel Xeon)."]}